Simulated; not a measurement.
{"material": "Pm-3m ThTe(110) on Cmc2₁ Zn₂PN₃(100)", "family": "metals on semiconductors and insulators", "design": {"substrate": "Zn2PN3", "film": "ThTe", "fit": 1}, "method": "One abrupt interface between two stoichiometric slabs in vacuum, at 0 K, with the film strained to the substrate. Indices are on the axes of each space group's standard setting. Each crystal was relaxed beforehand in r²SCAN+rVV10 in VASP. The learned potential PET-MAD ranked its faces and endings, and with D3 chose the arrangement, and but for magnetic metals and some other magnets set the film's thinning and inner displacements and each slab's far face, which DFT holds as they are. r²SCAN+rVV10 in our DFT code (PAW, 480 eV, dipole correction) relaxed up to 6 Å on each side of the interface, and the same atoms of each slab alone, for up to three pairs of endings. The values are those of the pair with the highest work of separation less the cost of its two cuts, which is the potential's less what the bare slabs gain in DFT. Band edges are those of the unstrained bulk crystals in HSE06, plus any spin–orbit shift from r²SCAN in VASP, lined up by the atoms' potentials in each slab's middle, and followed to the interface along any field there.", "check_against_measurements": {"summary": "The barriers were compared with published measurements on 249 pairs, whatever face was measured and with a pair's two barriers related by its measured gap, and were 0.45 eV off for electrons and 0.53 for holes (root mean square), with the largest misses on wide gaps. Their differences between two substrates under one metal beat predicting none, though for electrons only narrowly without the gaps of over 5 eV, but those between two metals on one substrate didn't: they were 0.44 eV off against 0.38, though 70% of those measured at 0.2 eV or more had the right sign. The works were compared with those of 62 pairs, mostly from liquid drops on ceramics or glass and then raised by 28% (the median by which the solid metals' calculated surface energies exceed their liquids' measured surface tensions), and were 0.76 J/m² too high on average, most of all on nitrides, SiC and diamond, and their differences were worse than predicting none (1.04 against 0.54 J/m²). The dipole is unchecked. Where two metals' barriers were calculated to differ by 0.65 eV or more, the measured difference was typically a third of that, so a ranking of metals is the calculation's, and may not hold in real contacts. The 25 electron barriers that were calculated at 0.6 eV or less, with 1.5 eV or more for holes, were 0.5 eV too low on average. About a fifth of the library was added after this comparison: most of its magnets, ordered alloys and semimetals, every crystal of over 24 atoms, and those with Pr, Nd or a noble gas. Eleven electron barriers with those metals, seven of them Cr's, were then 0.77 eV off, or 0.43 without Cr on BN, which was 2.2 eV too low. Three more were stopped unfinished.", "properties": {"electron barrier": {"bar": "missed, with an error in a change of substrate of 0.63 eV, against a bar of 0.40 and 1.31 for predicting no change", "least_change_taken_as_resolved": "0.65 eV"}, "hole barrier": {"bar": "missed, with an error in a change of substrate of 0.80 eV, against a bar of 0.40 and 1.71 for predicting no change", "least_change_taken_as_resolved": "0.8 eV"}}, "failed": {"a barrier's change between two metals on one substrate": "an error of 0.44 eV, against a bar of 0.40 and 0.38 for predicting no change", "work of separation": "an error in a change of 1.04 J/m², against a bar of 0.45 and 0.54 for predicting no change"}}, "known_limit": "Against measurements of liquid metals on crystals with a gap, this method's works of separation did worse than predicting no change. They are those of ideal, clean faces, and can be many times the measured ones, above all on diamond, SiC and nitrides.", "warnings": ["Nothing tests how far the two crystals would react in time, or whether this interface could be grown. Other faces, endings or oxygen contents can give very different values."], "caution": "Some of these results are doubtful; see the notes after them.", "substrate": {"formula": "Zn2PN3", "space_group": "Cmc2_1", "lattice_lengths_A": [9.309, 5.438, 4.92], "face": "(100)", "cells_in_the_ending": 1, "outer_planes_before_relaxing": "Zn₂N₂, P₂N₂ at 1.5 Å, Zn₂N₂ at 3.0 Å", "on_the_relaxed_bare_face": "each element's outermost atom lies at a depth of 0.0 Å for N, 0.1 Å for Zn and 1.3 Å for P", "hse06_gap_eV": 4.21, "r2scan_rvv10_gap_without_spin_orbit_coupling_eV": 3.13, "spin_orbit_coupling_included": true, "bare_ionisation_energy_eV": 6.09, "bare_electron_affinity_eV": 1.87}, "film": {"formula": "ThTe", "space_group": "Pm-3m", "lattice_lengths_A": [3.852, 3.852, 3.852], "face": "(110)", "cells_in_the_ending": 1, "outer_planes_before_relaxing": "ThTe, ThTe at 2.7 Å", "on_the_relaxed_bare_face": "each element's outermost atom lies at a depth of 0.0 Å for Te and 0.3 Å for Th", "note": "The lattice lengths are the unstrained crystal's, and the bare levels the strained film's.", "bare_work_function_eV": 2.66}, "fit": "4 cells of ThTe(110) on 3 of Zn₂PN₃(100), with [1-10] along [010], in 80.3 Å² and 184 atoms; the film is strained by −0.2% and −4.2% in the plane and +2.0% along its normal", "values": {"electron_barrier_eV": 1.6, "hole_barrier_eV": 2.61, "work_of_separation_J_per_m2": 1.45, "shortest_distance_across_A": 2.36, "interface_dipole_eV": -0.82}, "standard_errors": {}, "definitions": {"electron_barrier_eV": "The substrate's conduction edge less the Fermi level.", "hole_barrier_eV": "The Fermi level less the substrate's valence edge.", "work_of_separation_J_per_m2": "The energy to part the interface into two relaxed slabs, with the film still strained.", "shortest_distance_across_A": "The shortest distance between an atom of the substrate and one of the film.", "interface_dipole_eV": "How far joining raises the film's levels against the substrate's, from where a common vacuum level puts them."}, "search": ["the learned potential PET-MAD, with D3's dispersion, relaxed 32 placings, and has a work of separation of 1.31 J/m² for this one", "Zn₂PN₃ ends, before relaxing and in one cell of its face, in Zn₂N₂, P₂N₂ at 1.5 Å, Zn₂N₂ at 3.0 Å", "ThTe ends, before relaxing and in one cell of its face, in ThTe, ThTe at 2.7 Å"], "other_endings": [], "bonding": "shortest distance across 2.36 Å (Th–N, the film's atom first); contacts within 1.17 times their covalent radii and 0.7 Å of both atoms' shortest: Th–N 7.5 per nm² at 2.36–2.62 Å, Th–Zn 7.5 per nm² at 2.87–3.06 Å, Te–Zn 2.5 per nm² at 3.02 Å", "structure": {"cell_A": [[0.0, 5.438, 0.0], [-14.76, 0.0, 0.0], [0.0, 0.0, 44.8]], "symbols": "Zn Zn N N P P N N N N Zn Zn Zn Zn N N P P N N N N Zn Zn Zn Zn N N P P N N N N Zn Zn Zn Zn N N P P N N N N Zn Zn Zn Zn N N P P N N N N Zn Zn Zn Zn N N P P N N N N Zn Zn Zn Zn N N P P N N N N Zn Zn Zn Zn N N P P N N N N Zn Zn Zn Zn N N P P N N N N Zn Zn Zn Zn N N P P N N N N Zn Zn Zn Zn N N P P N N N N Zn Zn Zn Zn N N P P N N N N Zn Zn Th Te Th Te Th Te Th Te Th Te Th Te Th Te Th Te Th Te Th Te Th Te Th Te Th Te Th Te Th Te Th Te Th Te Th Te Th Te Th Te", "substrate_atoms": 144, "positions_from_the_learned_potential_A": [[-7.29, 3.49, 7.27], [-4.83, 1.95, 7.26], [-5.39, 3.79, 7.18], [-7.85, 1.64, 7.18], [-7.45, 0.88, 8.53], [-4.99, 4.56, 8.53], [-5.73, 0.65, 8.55], [-8.19, 4.79, 8.55], [-7.84, 1.65, 9.91], [-5.38, 3.79, 9.91], [-4.91, 1.85, 10.13], [-7.37, 3.58, 10.13], [-7.38, 0.87, 11.68], [-4.92, 4.57, 11.68], [-5.39, 1.07, 11.88], [-7.85, 4.37, 11.88], [-7.44, 3.59, 13.23], [-4.98, 1.85, 13.23], [-5.74, 3.36, 13.23], [-8.2, 2.08, 13.23], [-7.85, 4.37, 14.57], [-5.39, 1.07, 14.57], [-4.92, 4.57, 14.76], [-7.38, 0.87, 14.76], [-7.38, 3.58, 16.35], [-4.92, 1.85, 16.35], [-5.39, 3.79, 16.54], [-7.85, 1.65, 16.54], [-7.44, 0.87, 17.88], [-4.98, 4.57, 17.88], [-5.74, 0.64, 17.88], [-8.2, 4.79, 17.88], [-7.86, 1.66, 19.22], [-5.4, 3.78, 19.23], [-4.93, 1.85, 19.41], [-7.39, 3.59, 19.4], [-7.37, 0.86, 20.96], [-4.94, 4.57, 20.98], [-5.38, 1.06, 21.21], [-7.84, 4.38, 21.19], [-7.44, 3.56, 22.52], [-4.99, 1.86, 22.55], [-5.72, 3.38, 22.55], [-8.17, 2.04, 22.46], [-7.88, 4.23, 23.91], [-5.43, 1.13, 23.93], [-4.8, 4.64, 24.07], [-7.41, 0.75, 24.04], [-2.37, 3.49, 7.27], [-14.67, 1.95, 7.26], [-0.47, 3.79, 7.18], [-2.93, 1.64, 7.18], [-2.53, 0.88, 8.53], [-0.07, 4.56, 8.53], [-0.81, 0.65, 8.55], [-3.27, 4.79, 8.55], [-2.92, 1.65, 9.91], [-0.46, 3.79, 9.91], [-14.75, 1.85, 10.13], [-2.45, 3.58, 10.13], [-2.46, 0.87, 11.68], [-0.0, 4.57, 11.68], [-0.47, 1.07, 11.88], [-2.93, 4.37, 11.88], [-2.52, 3.59, 13.23], [-0.06, 1.85, 13.23], [-0.82, 3.36, 13.23], [-3.28, 2.08, 13.23], [-2.93, 4.37, 14.57], [-0.47, 1.07, 14.57], [-0.0, 4.57, 14.76], [-2.46, 0.87, 14.76], [-2.46, 3.58, 16.35], [-0.0, 1.85, 16.35], [-0.47, 3.79, 16.54], [-2.93, 1.65, 16.54], [-2.52, 0.87, 17.88], [-0.06, 4.57, 17.88], [-0.82, 0.64, 17.88], [-3.28, 4.79, 17.88], [-2.94, 1.66, 19.23], [-0.48, 3.78, 19.22], [-0.01, 1.85, 19.4], [-2.47, 3.59, 19.41], [-2.45, 0.86, 20.97], [-14.75, 4.58, 20.95], [-0.46, 1.06, 21.19], [-2.95, 4.38, 21.2], [-2.49, 3.57, 22.51], [-0.06, 1.88, 22.52], [-0.79, 3.4, 22.46], [-3.27, 2.05, 22.54], [-2.8, 4.29, 23.92], [-0.5, 1.21, 23.92], [-0.03, 4.69, 24.02], [-2.44, 0.8, 23.98], [-12.21, 3.49, 7.27], [-9.75, 1.95, 7.26], [-10.31, 3.79, 7.18], [-12.77, 1.64, 7.18], [-12.37, 0.88, 8.53], [-9.91, 4.56, 8.53], [-10.65, 0.65, 8.55], [-13.11, 4.79, 8.55], [-12.76, 1.65, 9.91], [-10.3, 3.79, 9.91], [-9.83, 1.85, 10.13], [-12.29, 3.58, 10.13], [-12.3, 0.87, 11.68], [-9.84, 4.57, 11.68], [-10.31, 1.07, 11.88], [-12.77, 4.37, 11.88], [-12.36, 3.59, 13.23], [-9.9, 1.85, 13.23], [-10.66, 3.36, 13.23], [-13.12, 2.08, 13.23], [-12.77, 4.37, 14.57], [-10.31, 1.07, 14.57], [-9.84, 4.57, 14.76], [-12.3, 0.87, 14.76], [-12.3, 3.58, 16.35], [-9.84, 1.85, 16.35], [-10.31, 3.79, 16.54], [-12.77, 1.65, 16.54], [-12.36, 0.87, 17.88], [-9.9, 4.57, 17.88], [-10.66, 0.64, 17.88], [-13.12, 4.79, 17.88], [-12.77, 1.66, 19.23], [-10.32, 3.78, 19.23], [-9.85, 1.85, 19.41], [-12.31, 3.59, 19.41], [-12.31, 0.87, 20.98], [-9.84, 4.58, 20.97], [-10.33, 1.06, 21.2], [-12.77, 4.37, 21.21], [-12.37, 3.58, 22.55], [-9.87, 1.87, 22.51], [-10.65, 3.39, 22.54], [-13.1, 2.06, 22.55], [-12.81, 4.31, 23.93], [-10.19, 1.16, 23.92], [-9.82, 4.64, 23.97], [-12.18, 0.8, 24.08], [-9.45, 2.72, 37.29], [-11.3, 0.0, 37.62], [-9.44, 5.44, 34.78], [-11.29, 2.72, 34.7], [-9.44, 2.72, 31.98], [-11.28, 0.0, 31.98], [-9.45, 5.38, 29.29], [-11.31, 2.64, 29.12], [-9.5, 2.39, 26.11], [-11.21, 5.21, 26.67], [-13.14, 2.72, 37.29], [-0.23, 0.0, 37.62], [-13.13, 5.44, 34.78], [-0.22, 2.72, 34.7], [-13.13, 2.72, 31.98], [-0.21, 0.0, 31.98], [-13.13, 5.4, 29.31], [-0.24, 2.77, 29.15], [-13.27, 2.86, 26.06], [-0.17, 0.17, 26.74], [-2.07, 2.72, 37.29], [-3.92, 0.0, 37.62], [-2.07, 5.44, 34.78], [-3.91, 2.72, 34.7], [-2.06, 2.72, 31.98], [-3.9, 0.0, 31.98], [-2.07, 0.05, 29.29], [-3.93, 2.8, 29.12], [-2.13, 3.05, 26.12], [-3.83, 0.23, 26.67], [-5.76, 2.72, 37.29], [-7.61, 0.0, 37.62], [-5.76, 5.44, 34.78], [-7.6, 2.72, 34.7], [-5.75, 2.72, 31.98], [-7.59, 0.0, 31.98], [-5.75, 0.03, 29.31], [-7.62, 2.67, 29.15], [-5.89, 2.58, 26.06], [-7.56, 5.25, 26.75]], "relaxed_positions_A": [[-7.29, 3.49, 7.27], [-4.83, 1.95, 7.26], [-5.39, 3.79, 7.18], [-7.85, 1.64, 7.18], [-7.45, 0.88, 8.53], [-4.99, 4.56, 8.53], [-5.73, 0.65, 8.55], [-8.19, 4.79, 8.55], [-7.84, 1.65, 9.91], [-5.38, 3.79, 9.91], [-4.91, 1.85, 10.13], [-7.37, 3.58, 10.13], [-7.38, 0.87, 11.68], [-4.92, 4.57, 11.68], [-5.39, 1.07, 11.88], [-7.85, 4.37, 11.88], [-7.44, 3.59, 13.23], [-4.98, 1.85, 13.23], [-5.74, 3.36, 13.23], [-8.2, 2.08, 13.23], [-7.85, 4.37, 14.57], [-5.39, 1.07, 14.57], [-4.92, 4.57, 14.76], [-7.38, 0.87, 14.76], [-7.38, 3.58, 16.35], [-4.92, 1.85, 16.35], [-5.39, 3.79, 16.54], [-7.85, 1.65, 16.54], [-7.44, 0.87, 17.88], [-4.98, 4.57, 17.88], [-5.74, 0.64, 17.88], [-8.2, 4.79, 17.88], [-7.84, 1.65, 19.23], [-5.41, 3.79, 19.23], [-4.92, 1.86, 19.42], [-7.39, 3.59, 19.44], [-7.33, 0.83, 20.97], [-4.95, 4.56, 21.02], [-5.34, 1.06, 21.2], [-7.88, 4.38, 21.24], [-7.43, 3.49, 22.51], [-4.99, 1.88, 22.55], [-5.75, 3.35, 22.47], [-8.2, 2.01, 22.38], [-7.78, 4.06, 24.01], [-5.46, 1.18, 23.93], [-4.7, 4.85, 24.49], [-7.49, 0.63, 24.11], [-2.37, 3.49, 7.27], [-14.67, 1.95, 7.26], [-0.47, 3.79, 7.18], [-2.93, 1.64, 7.18], [-2.53, 0.88, 8.53], [-0.07, 4.56, 8.53], [-0.81, 0.65, 8.55], [-3.27, 4.79, 8.55], [-2.92, 1.65, 9.91], [-0.46, 3.79, 9.91], [-14.75, 1.85, 10.13], [-2.45, 3.58, 10.13], [-2.46, 0.87, 11.68], [-0.0, 4.57, 11.68], [-0.47, 1.07, 11.88], [-2.93, 4.37, 11.88], [-2.52, 3.59, 13.23], [-0.06, 1.85, 13.23], [-0.82, 3.36, 13.23], [-3.28, 2.08, 13.23], [-2.93, 4.37, 14.57], [-0.47, 1.07, 14.57], [-0.0, 4.57, 14.76], [-2.46, 0.87, 14.76], [-2.46, 3.58, 16.35], [-0.0, 1.85, 16.35], [-0.47, 3.79, 16.54], [-2.93, 1.65, 16.54], [-2.52, 0.87, 17.88], [-0.06, 4.57, 17.88], [-0.82, 0.64, 17.88], [-3.28, 4.79, 17.88], [-2.93, 1.67, 19.22], [-0.46, 3.79, 19.23], [-0.01, 1.85, 19.44], [-2.46, 3.6, 19.4], [-2.48, 0.9, 21.0], [-14.71, 4.61, 20.97], [-0.5, 1.06, 21.24], [-2.97, 4.41, 21.14], [-2.48, 3.67, 22.47], [-0.05, 1.95, 22.51], [-0.82, 3.43, 22.38], [-3.27, 2.15, 22.59], [-2.76, 4.52, 23.83], [-0.4, 1.38, 24.01], [-0.1, 4.81, 24.11], [-2.38, 1.04, 24.06], [-12.21, 3.49, 7.27], [-9.75, 1.95, 7.26], [-10.31, 3.79, 7.18], [-12.77, 1.64, 7.18], [-12.37, 0.88, 8.53], [-9.91, 4.56, 8.53], [-10.65, 0.65, 8.55], [-13.11, 4.79, 8.55], [-12.76, 1.65, 9.91], [-10.3, 3.79, 9.91], [-9.83, 1.85, 10.13], [-12.29, 3.58, 10.13], [-12.3, 0.87, 11.68], [-9.84, 4.57, 11.68], [-10.31, 1.07, 11.88], [-12.77, 4.37, 11.88], [-12.36, 3.59, 13.23], [-9.9, 1.85, 13.23], [-10.66, 3.36, 13.23], [-13.12, 2.08, 13.23], [-12.77, 4.37, 14.57], [-10.31, 1.07, 14.57], [-9.84, 4.57, 14.76], [-12.3, 0.87, 14.76], [-12.3, 3.58, 16.35], [-9.84, 1.85, 16.35], [-10.31, 3.79, 16.54], [-12.77, 1.65, 16.54], [-12.36, 0.87, 17.88], [-9.9, 4.57, 17.88], [-10.66, 0.64, 17.88], [-13.12, 4.79, 17.88], [-12.79, 1.65, 19.23], [-10.31, 3.77, 19.22], [-9.84, 1.84, 19.4], [-12.3, 3.58, 19.42], [-12.33, 0.87, 21.02], [-9.86, 4.54, 21.0], [-10.35, 1.02, 21.14], [-12.72, 4.38, 21.2], [-12.37, 3.56, 22.55], [-9.86, 1.77, 22.47], [-10.65, 3.29, 22.59], [-13.13, 2.08, 22.47], [-12.84, 4.26, 23.93], [-10.14, 0.92, 23.83], [-9.76, 4.4, 24.06], [-12.08, 0.58, 24.49], [-9.1, 2.72, 37.77], [-10.94, -0.0, 38.1], [-9.09, 5.43, 35.26], [-10.94, 2.71, 35.18], [-9.09, 2.72, 32.46], [-10.93, -0.0, 32.46], [-9.1, 5.31, 29.67], [-10.92, 2.6, 29.84], [-9.67, 1.69, 26.02], [-10.91, 4.41, 26.85], [-12.79, 2.72, 37.77], [0.13, -0.0, 38.1], [-12.78, 5.43, 35.26], [0.13, 2.71, 35.18], [-12.78, 2.72, 32.46], [0.14, -0.0, 32.46], [-12.78, 5.39, 29.71], [0.15, 2.75, 29.79], [-13.69, 2.74, 25.71], [0.18, 0.04, 27.13], [-1.72, 2.72, 37.77], [-3.56, -0.0, 38.1], [-1.71, 5.43, 35.26], [-3.56, 2.71, 35.18], [-1.71, 2.72, 32.46], [-3.55, -0.0, 32.46], [-1.72, 0.12, 29.67], [-3.54, 2.83, 29.84], [-2.29, 3.75, 26.02], [-3.53, 1.03, 26.85], [-5.41, 2.72, 37.77], [-7.25, -0.0, 38.1], [-5.4, 5.43, 35.26], [-7.25, 2.71, 35.18], [-5.4, 2.72, 32.46], [-7.24, -0.0, 32.46], [-5.4, 0.04, 29.71], [-7.23, 2.68, 29.79], [-6.31, 2.7, 25.71], [-7.2, 5.4, 27.13]], "largest_force_eV_per_A": 0.046}, "notes_on_the_results": {"warnings": ["The joined cell has rearranged, moving an atom of Th in ThTe by 1.5 Å, and another search could end elsewhere."]}, "run_times": ["structure search with the learned potential PET-MAD and D3 (184 atoms): 403 s on 16 vCPUs (Intel Xeon).", "r²SCAN+rVV10 potentials and edges of a bulk crystal in our DFT code (12 atoms): 5 s on 16 vCPUs (AMD EPYC).", "HSE06 band edges of a bulk crystal in our DFT code (12 atoms): 9 s on 16 vCPUs (AMD EPYC).", "r²SCAN+rVV10 relaxation of a slab in our DFT code, 4 runs (40 to 184 atoms): 47 to 3,075 s each on 16 vCPUs (Intel Xeon).", "r²SCAN+rVV10 single point of a slab in our DFT code, 3 runs (40 to 184 atoms): 35 to 330 s each on 16 vCPUs (Intel Xeon)."]}